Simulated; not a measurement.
{"material": "perovskite BaTiO₃ with 3 Ca for Ba in 8 formula units, with its cations in a quasi-random order, stress-free", "wanted": "its energy against competing phases", "series": ["perovskite BaTiO₃ with n times 1 Ca for Ba, with its cations in a quasi-random order, stress-free: the share changes", "perovskite ATiO₃ with 3 Ca for A in 8 formula units, with its cations in a quasi-random order, stress-free: A changes"], "method": "Plane-wave PAW DFT in VASP 6.6.1 (a patched build, r10), at 0 K and without spin, in a neutral periodic cell, Ba₅Ca₃Ti₈O₂₄. It has a cutoff of 600 eV, mostly the GW potentials, a correction for Pulay stress, and 8 k-points, moved a quarter of a step off Γ. Its cations' order is the one in that cell whose pair correlations are nearest to a random alloy's. The learned potential PET-MAD searched for distortions from 34 shaken starts, and PBEsol relaxed its lowest minimum. As the cell repeats, its added Ca atoms form endless sheets of sites under 4 Å apart. Each functional relaxed the atoms and the lattice itself, and went on downhill wherever a vibration at Γ was unstable, alone or with a strain, whose stiffness was taken from the learned potential. So only distortions with this cell's period were tried. Each other phase has its own search and relaxations, in a cell and on a k-mesh of its own. HSE06's energies are for the r²SCAN+rVV10 structures, as PBEsol's on a fine k-mesh plus the hybrid's change from it on a coarse one.", "definitions": "A formula unit is that of the undoped host, BaTiO₃, with its share of any added or missing atoms. Energies have no zero-point or thermal part, and no surfaces. A cell's framework is the bonds of the cations on Ti's sites, up to 1.3 times each one's mean length. The cell counts as its phase while it keeps most of the ideal framework's bonds, gains few others, and keeps roughly its shape, so it may be tilted, distorted, or rebuilt around a dopant. Coordinations are Hoppe's effective ones. Other compounds of these elements, which weren't tried, may lie lower.", "known_errors": ["These energies have no check against measurements for such oxides.", "In four cases, finer k-meshes moved these energies by up to 1.5 meV per formula unit (6% of that difference), and HSE06's by up to 4 meV (1% of that one).", "A doped cell is one arrangement, and not an average over them. So the arrangement, and the cell's shape, can decide the sign of a change, and of a trend with the share.", "The learned potential slightly favours polar forms. Of the first 135 cells that were searched again from another seed, two ended lower, by 1 and 4 meV per formula unit. "], "a_formula_unit_could_split_into": {"perovskite BaTiO₃": 0.625, "perovskite CaTiO₃": 0.375}, "its energy over the compounds into which it could split, in meV per formula unit": {"r²SCAN+rVV10": 145.6, "PBEsol": 129.6, "LDA": 156.3, "HSE06": 119.1, "methods_agree_on_the_sign": "yes"}, "each_phase_in_r²SCAN+rVV10": {"perovskite": {"space_group": "Pmm2", "a_b_c_A": [3.908, 4.05, 3.905], "volume_per_formula_unit_A3": 61.81, "mean_bond_A_and_coordination": {"Ca": [2.599, 8.7], "Ba": [2.818, 11.8], "Ti": [1.937, 5.3]}, "framework's_bonds": {"ideal": 48, "lost": 0, "new": 0}, "largest_shift_from_an_ideal_site_A": 0.46, "HSE06_gap_eV": 3.46}, "perovskite BaTiO₃": {"space_group": "R3m", "a_b_c_A": [4.005, 4.005, 4.007], "volume_per_formula_unit_A3": 64.27, "mean_bond_A_and_coordination": {"Ba": [2.829, 11.9], "Ti": [1.952, 5.1]}, "framework's_bonds": {"ideal": 24, "lost": 0, "new": 0}, "largest_shift_from_an_ideal_site_A": 0.19, "HSE06_gap_eV": 3.87}, "perovskite CaTiO₃": {"space_group": "Pnma", "a_b_c_A": [3.813, 3.813, 3.802], "volume_per_formula_unit_A3": 55.25, "mean_bond_A_and_coordination": {"Ca": [2.462, 7.7], "Ti": [1.953, 6.0]}, "framework's_bonds": {"ideal": 24, "lost": 0, "new": 0}, "largest_shift_from_an_ideal_site_A": 0.44, "HSE06_gap_eV": 3.97}}, "run_times": ["a search with the learned potential PET-MAD, 3 runs (20 to 40 atoms): 81 to 190 s each on 16 vCPUs (AMD EPYC).", "PBEsol relaxation in VASP, 2 runs (40 atoms): 160 to 495 s each on 32 vCPUs (AMD EPYC, Intel Xeon).", "PBEsol forces on displaced atoms in VASP, 5 runs (40 atoms): 1,065 to 2,139 s each on 32 vCPUs (AMD EPYC, Intel Xeon).", "r²SCAN+rVV10 relaxation in VASP (40 atoms): 1,925 s on 32 vCPUs (AMD EPYC).", "PBEsol permittivity and Born charges by perturbation theory in VASP, 2 runs (40 atoms): 2,018 to 2,184 s each on 32 vCPUs (AMD EPYC).", "r²SCAN+rVV10 forces on displaced atoms in VASP, 5 runs (40 atoms): 1,013 to 1,355 s each on 32 vCPUs (AMD EPYC, Intel Xeon).", "r²SCAN+rVV10 relaxation under constant forces in VASP, 2 runs (40 atoms): 940 to 1,796 s each on 32 vCPUs (AMD EPYC, Intel Xeon).", "r²SCAN+rVV10 levels on a fine mesh in VASP (40 atoms): 825 s on 32 vCPUs (AMD EPYC).", "PBEsol relaxation under constant forces in VASP (40 atoms): 435 s on 32 vCPUs (AMD EPYC).", "PBEsol levels on a fine mesh in VASP, 2 runs (40 atoms): 535 to 580 s each on 32 vCPUs (AMD EPYC).", "LDA relaxation in VASP (40 atoms): 758 s on 32 vCPUs (AMD EPYC).", "LDA forces on displaced atoms in VASP, 4 runs (40 atoms): 312 to 1,164 s each on 32 vCPUs (AMD EPYC, Intel Xeon).", "LDA permittivity and Born charges by perturbation theory in VASP (40 atoms): 1,828 s on 32 vCPUs (AMD EPYC).", "LDA relaxation under constant forces in VASP (40 atoms): 446 s on 32 vCPUs (AMD EPYC).", "LDA levels on a fine mesh in VASP (40 atoms): 692 s on 32 vCPUs (AMD EPYC).", "HSE06 single point in VASP, 3 runs (20 to 40 atoms): 410 to 986 s each on 32 vCPUs (AMD EPYC, Intel Xeon).", "dielectric-dependent hybrid single point in VASP (40 atoms): 841 s on 32 vCPUs (Intel Xeon).", "PBEsol relaxation in VASP, 6 runs (20 atoms): 103 to 265 s each on 16 vCPUs (AMD EPYC, Intel Xeon).", "PBEsol forces on displaced atoms in VASP, 4 runs (20 atoms): 582 to 845 s each on 16 vCPUs (AMD EPYC).", "r²SCAN+rVV10 relaxation in VASP, 2 runs (20 atoms): 628 to 630 s each on 16 vCPUs (AMD EPYC).", "PBEsol permittivity and Born charges by perturbation theory in VASP, 2 runs (20 atoms): 872 to 1,120 s each on 16 vCPUs (AMD EPYC, Intel Xeon).", "r²SCAN+rVV10 forces on displaced atoms in VASP, 5 runs (20 atoms): 498 to 1,066 s each on 16 vCPUs (AMD EPYC, Intel Xeon).", "LDA relaxation in VASP, 2 runs (20 atoms): 141 to 174 s each on 16 vCPUs (AMD EPYC, Intel Xeon).", "LDA forces on displaced atoms in VASP, 3 runs (20 atoms): 151 to 623 s each on 16 vCPUs (AMD EPYC).", "PBEsol levels on a fine mesh in VASP, 2 runs (20 atoms): 107 to 291 s each on 16 vCPUs (AMD EPYC, Intel Xeon)."]}